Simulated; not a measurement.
{"film": "amorphous Ga–Zn oxide (Ga:Zn = 1:5)", "defect": "an oxygen vacancy", "series": "Oxygen vacancies in amorphous Ga–Zn oxide (Ga:Zn = 1:5), from site to site", "method": "Plane-wave PAW DFT in our DFT code, at the one k-point (¼, ¼, ¼) and at the film's own fixed lattice. r²SCAN found the structures, with the middle of a smooth cutoff at 330 eV in the searches and then at 540 eV. HSE06, DD-PBE0 and HISS are single points at those structures, at 510 eV. DD-PBE0 has 1/ε∞ = 0.288 of exact exchange, by the film's calculated ε∞, and HISS is a double range-separated hybrid. An even number of electrons was relaxed without spin, and then tested for a lower magnetic state in r²SCAN, but in the hybrids only at saddles with a narrow gap. \"HSE06, relaxed\" is no single point, but has each structure converged again in HSE06. At each charge DFT relaxed starting structures about the site, and for a full shell that stayed there a learned potential proposed more. The lowest form at the site was taken, which needn't be the lowest in the cell. Where hops were searched, it then settled, step by step, into any lower minimum that it reaches with its electrons kept, either over less than 0.2 eV or, if that minimum is no hop away, by a way no higher than its lowest hop. Values are for the settled form unless they say otherwise. A vacancy lies at that O site of the perfect film which is left over when all O are matched to those by the least movement, so it can move while trapped electrons stay on some of the same metals. An ionised one often settles at another site, and its main level then includes that move. Annealing, which wasn't done, would let an ionised one find lower sites and the glass close up further about it, and so raise its levels. A hop moves an O or H by over 1.5 Å to another site, or changes what an H is bonded to. It keeps any trapped electrons at every minimum and saddle on its way, and in r²SCAN has a barrier back of at least 0.15 eV. Its barrier is r²SCAN's highest saddle over the start, with no zero-point energy or correction for images. Where it has several, those within 0.1 eV of that one were tested too, and some lower ones, as where its prefactor is large. Its rate adds the waiting time over any of them that lengthens the wait by a quarter or more in some method. An untested one may still be the slowest. A rate is along that one way, and counts no time in any minimum but the start. A hop's end may fall further. A single hop may be undone, so these aren't the activation energies of diffusion. Climbing-image nudged elastic bands (NEBs) ran towards the likeliest neighbouring minima. A saddle was sought at each hump, and any that converged was relaxed down both sides, until saddles, or NEBs with no hump, joined the two ends, or a few rounds had run. The lowest hops found are given, with each sort of end in turn. Rates are from harmonic transition-state theory with quantum modes and no thermal expansion, times Skodje and Truhlar's tunnelling factor for a parabolic barrier. A prefactor is one saddle's rate divided by exp(−barrier/kT), so it includes the zero-point energy, which the barrier leaves out. Every method's rate has r²SCAN's prefactor, in which any other mode within 15 cm⁻¹ of zero counts as 15. The modes are the whole cell's, at the lower cutoff. Structures and charges are r²SCAN's. In, Ga and Zn count as bonded to O within 2.65, 2.35 and 2.5 Å, and to H within 2.45, 2.2 and 2.25. A bond to O is broken or made if it passes that by 0.15 Å on both sides. Coordinates are in Å from the O, the vacant site, the H or the middle of two H.", "film's_making": "The film is modelled by 7 cubic, periodic and stoichiometric cells of 150 atoms, with no surface and no hydrogen of their own. A learned potential cooled each from a melt, at 30 K/ps from 1,900 to 700 K, at no pressure. Most compositions were cooled more slowly, but those like this one then tend to crystallise. 1 more of this film's cells was dropped for beginning to crystallise. r²SCAN relaxed the cells to zero pressure, though a cube keeps a shear stress of about 1 GPa, and aged them: it put a vacancy (neutral, and +2) or a proton at each O, or a hydride beside each metal atom, relaxed, undid that and relaxed again, and kept any form that was over 0.04 eV lower with no O–O or metal–metal bond. A wider search can still find lower ones. A sputtered or ALD film isn't made so, and its structure may differ.", "known_errors": "At 34 sites r²SCAN's search was repeated with twice the effort and another seed. Of their 50 lowest barriers, 37 stayed within 0.05 eV. The rest moved by a median of 24%, and three several-fold, mostly as the defect began in another form. At the full cutoff and with opposite finite differences, 12 hops' r²SCAN prefactors moved by 0.08 of a decade (root mean square; 20%), but the harmonic approximation itself wasn't tested. Converged again in cells eight times as large, in r²SCAN at the lower cutoff, 61 barriers moved by 0.10 eV (root mean square; 12% of their mean), and most where the defect rearranges the film widely. Nine more had saddles whose filled level lay over r²SCAN's conduction edge or within 0.3 eV of it, and at least four of those ionised. Even with their electrons kept at the defect, the nine fell by 25% on average (17% in HSE06 at those structures), and two by over 75%. At the same structures, 31 r²SCAN barriers differed in VASP by 0.05 eV (root mean square; 6%). Against the RPA at the same structures, 36 barriers of defects with H were on average 12% lower in r²SCAN, and 7 to 8% in HSE06 and DD-PBE0, while HISS's scattered by 12%. For 24 of bare vacancies, the root mean square difference was 5% in HSE06 and DD-PBE0, 10% in r²SCAN and 14% in HISS. ", "lab_check": "We found no measured barrier or rate that is known to be this defect's, so these values are unchecked. Models of films' anneals and transistors' drift that were built on like calculations have missed their tests against measurements.", "cell": {"atoms": "Ga12 Zn60 O78", "side_Å": 12.34, "film's_density_g/cm³": 5.27}, "site": "cell 5, site 81 (GaZn2), an O that was chosen at random, apart from its cell's others", "charges": [{"charge": "+2", "start": {"vacant_O_site_in_the_perfect_film": {"its_metals_(and_how_many_O_each_has)": "Ga at 1.79 Å (4 O), Zn at 1.92 Å (4 O), Zn at 1.93 Å (4 O)", "Bader_charge_e": -1.31, "electron's_potential_energy_over_the_mean_at_O_eV": 0.25}}, "search": "11 relaxations at neighbouring places, 26 NEBs and 24 saddles", "hops": [{"hop": "the vacancy moves", "saddles_on_the_way": 3, "film's_change": {"furthest_move": "O by 2.77 Å", "move_over_0.5_Å": "9 O, 5 Zn and 1 Ga", "bonds_broken": "1 Ga–O and 8 Zn–O", "bonds_made": "1 Ga–O and 7 Zn–O"}, "saddle": {"its_unstable_mode_moves_most": "O", "moving_O's_metals": "Ga at 1.80 Å (4 O), Zn at 1.81 Å (3 O)", "atoms_within_3.5_Å_of_the_moving_O_xyz": "O 0.00 0.00 0.00; Ga 0.17 1.79 -0.09; Zn 0.59 -1.35 -1.06; O -0.09 2.31 1.69; Zn 1.29 -1.74 1.95; O 1.97 2.16 -0.55; O -0.87 -2.73 -0.90; O -2.88 -1.05 0.92; Ga -2.50 -2.01 -0.57; O -0.74 3.04 -1.11; Zn 1.03 1.28 2.90; Zn 3.27 0.82 -0.33; Zn -3.38 0.55 0.01; Zn -1.51 -0.07 -3.08; O -2.81 -0.72 -1.88; O 0.83 -0.58 3.31; O 1.96 -1.98 -2.07", "imaginary_wavenumber_cm⁻¹": 100}, "end": {"metals_about_the_emptied_site": "Zn4"}, "end_over_the_start_eV": {"r²SCAN": 0.57, "HSE06": 0.6, "DD-PBE0": 0.62, "HISS": 0.64, "HSE06, relaxed": 0.6}, "barrier_eV": {"r²SCAN": 1.24, "HSE06": 1.32, "DD-PBE0": 1.37, "HISS": 1.47, "HSE06, relaxed": 1.32}, "barrier's_range_across_methods": {"eV": 0.24, "percent_of_their_mean": 18}, "repeats": [{"method": "Exact exchange with RPA correlation in our DFT code, on r²SCAN's orbitals, with a screening cutoff of 200 eV and at the same k-point and structures. The program warns of so coarse a mesh, but in one InGaZnO₄ cell a 2×2×2 one moved a level and two barriers by under 0.01 eV (about 1% of a barrier).", "barrier_eV": 1.34}], "zero-point_change_eV": -0.04, "other_saddles_that_slow_it": [{"over_r²SCAN's_highest_eV": {"r²SCAN": -0.16, "HSE06": -0.16, "DD-PBE0": -0.16, "HISS": -0.14}, "imaginary_wavenumber_cm⁻¹": 78, "zero-point_change_eV": -0.04, "prefactor_THz": {"100 °C": 14.0, "250 °C": 12.0, "400 °C": 11.0}}], "rates": {"100 °C": {"prefactor_THz": 57.0, "log10_of_the_rate_per_second": {"r²SCAN": -3.0, "HSE06": -4.1, "DD-PBE0": -4.8, "HISS": -6.2, "HSE06, relaxed": -4.1}, "range_in_decades": 3.2}, "250 °C": {"prefactor_THz": 51.0, "log10_of_the_rate_per_second": {"r²SCAN": 1.7, "HSE06": 0.9, "DD-PBE0": 0.5, "HISS": -0.6, "HSE06, relaxed": 0.9}, "range_in_decades": 2.3}, "400 °C": {"prefactor_THz": 48.0, "log10_of_the_rate_per_second": {"r²SCAN": 4.3, "HSE06": 3.7, "DD-PBE0": 3.3, "HISS": 2.5, "HSE06, relaxed": 3.7}, "range_in_decades": 1.8}}, "notes": ["Its rates count the other saddle given too, while the barrier and the prefactor beside them are those of r²SCAN's highest alone. A height over it is from single points at both saddles, as the search left them, with spin tested only at a narrow gap. Relaxed HSE06 takes HSE06's."]}, {"hop": "the vacancy moves", "saddles_on_the_way": 3, "film's_change": {"furthest_move": "O by 2.40 Å", "move_over_0.5_Å": "16 O, 1 Ga and 13 Zn", "bonds_broken": "1 Ga–O and 13 Zn–O", "bonds_made": "1 Ga–O and 16 Zn–O"}, "saddle": {"its_unstable_mode_moves_most": "O", "moving_O's_metals": "Ga at 1.82 Å (4 O), Zn at 2.12 Å (4 O), Zn at 2.24 Å (4 O)", "atoms_within_3.5_Å_of_the_moving_O_xyz": "O 0.00 0.00 0.00; Ga 1.24 -0.53 1.22; Zn -0.41 0.99 -1.83; Zn -1.61 1.38 0.74; Zn -0.46 -2.00 -1.63; O -2.19 1.41 -1.09; O -1.95 0.08 2.18; O -0.26 -0.60 -2.93; O 2.94 0.10 0.71; O 0.85 0.01 2.95; Zn -2.43 -1.54 1.28; Zn 1.08 2.96 0.45; O -1.85 -2.82 -0.61; O 2.06 -2.27 1.59; O 0.03 2.91 -1.89", "imaginary_wavenumber_cm⁻¹": 122}, "end": {"metals_about_the_emptied_site": "GaZn3"}, "end_over_the_start_eV": {"r²SCAN": 0.03, "HSE06": 0.03, "DD-PBE0": 0.08, "HISS": 0.2, "HSE06, relaxed": 0.04}, "barrier_eV": {"r²SCAN": 1.39, "HSE06": 1.47, "DD-PBE0": 1.54, "HISS": 1.75, "HSE06, relaxed": 1.47}, "barrier's_range_across_methods": {"eV": 0.36, "percent_of_their_mean": 23}, "zero-point_change_eV": -0.09, "other_saddles_that_slow_it": [{"over_r²SCAN's_highest_eV": {"r²SCAN": -0.31, "HSE06": -0.31, "DD-PBE0": -0.33, "HISS": -0.41}, "imaginary_wavenumber_cm⁻¹": 78, "zero-point_change_eV": -0.04, "prefactor_THz": {"100 °C": 14.0, "250 °C": 12.0, "400 °C": 11.0}}], "rates": {"100 °C": {"prefactor_THz": 930.0, "log10_of_the_rate_per_second": {"r²SCAN": -3.8, "HSE06": -4.9, "DD-PBE0": -5.8, "HISS": -8.6, "HSE06, relaxed": -5.0}, "range_in_decades": 4.8}, "250 °C": {"prefactor_THz": 670.0, "log10_of_the_rate_per_second": {"r²SCAN": 1.4, "HSE06": 0.6, "DD-PBE0": 0.0, "HISS": -2.0, "HSE06, relaxed": 0.6}, "range_in_decades": 3.4}, "400 °C": {"prefactor_THz": 580.0, "log10_of_the_rate_per_second": {"r²SCAN": 4.3, "HSE06": 3.7, "DD-PBE0": 3.2, "HISS": 1.7, "HSE06, relaxed": 3.6}, "range_in_decades": 2.6}}, "notes": ["Its rates count the other saddle given too, while the barrier and the prefactor beside them are those of r²SCAN's highest alone. A height over it is from single points at both saddles, as the search left them, with spin tested only at a narrow gap. Relaxed HSE06 takes HSE06's."]}, {"hop": "the vacancy moves", "saddles_on_the_way": 2, "film's_change": {"furthest_move": "O by 2.35 Å", "move_over_0.5_Å": "8 O, 5 Zn and 2 Ga", "bonds_broken": "2 Ga–O and 6 Zn–O", "bonds_made": "1 Ga–O and 5 Zn–O"}, "saddle": {"its_unstable_mode_moves_most": "O", "moving_O's_metals": "Zn at 1.87 Å (3 O), Ga at 1.94 Å (4 O), Zn at 2.07 Å (4 O)", "atoms_within_3.5_Å_of_the_moving_O_xyz": "O 0.00 0.00 0.00; Zn 0.44 0.19 -1.81; Ga -0.56 -1.70 0.76; Zn -1.50 0.73 1.23; O -1.16 -0.90 2.25; Zn 2.42 -1.33 0.40; O 0.96 -2.61 0.40; Ga 1.85 2.05 0.90; O 1.14 -1.43 -2.50; O -3.13 0.70 0.22; O -1.18 2.42 2.00; O 0.88 3.27 0.00; O 0.45 1.71 -2.98; O -2.09 -2.75 0.35"}, "end": {"metals_about_the_emptied_site": "GaZn3"}, "end_over_the_start_eV": {"r²SCAN": 0.75, "HSE06": 0.79, "DD-PBE0": 0.81, "HISS": 0.85, "HSE06, relaxed": 0.79}, "barrier_eV": {"r²SCAN": 1.7, "HSE06": 1.75, "DD-PBE0": 1.79, "HISS": 1.88, "HSE06, relaxed": 1.76}, "barrier's_range_across_methods": {"eV": 0.18, "percent_of_their_mean": 10}, "notes": ["It has no rates, as the start or the saddle has another imaginary mode, or the saddle none."]}]}, {"charge": "0", "start": {"vacant_O_site_in_the_perfect_film": {"its_metals_(and_how_many_O_each_has)": "Ga at 1.79 Å (4 O), Zn at 1.92 Å (4 O), Zn at 1.93 Å (4 O)", "Bader_charge_e": -1.31, "electron's_potential_energy_over_the_mean_at_O_eV": 0.25}, "trapped_electrons": {"of_the_highest_filled_level": "Ga with 3 O has 13% (and gains 0.68 e), Zn with 3 O has 10% (and gains 0.36 e), Zn with 3 O has 7% (and gains 0.24 e)", "closest_of_those_metals": "Zn–Zn at 2.60 Å, against 3.08 in the perfect film"}}, "search": "12 relaxations at neighbouring places, 15 NEBs and 14 saddles", "ionising": "It can give electrons to the conduction band. In r²SCAN the lowest such way found has its top 1.15 eV over the start. That is only an upper bound, and has no rate, since the band lies well over its true edge at this k-point. That way is lower than any hop that was found at this charge, so in r²SCAN it would probably ionise first.", "hops": [{"hop": "the vacancy moves", "saddles_on_the_way": 1, "film's_change": {"furthest_move": "O by 2.64 Å", "move_over_0.5_Å": "1 O and 1 Ga", "bonds_broken": "3 Zn–O", "bonds_made": "2 Zn–O"}, "saddle": {"its_unstable_mode_moves_most": "O", "moving_O's_metals": "Ga at 1.86 Å (4 O), Zn at 2.05 Å (4 O), Zn at 2.10 Å (4 O), Zn at 2.21 Å (5 O)", "atoms_within_3.5_Å_of_the_moving_O_xyz": "O 0.00 0.00 0.00; Ga 1.46 -0.35 1.09; Zn -0.02 -1.51 -1.39; Zn -0.26 1.43 -1.51; Zn -1.78 -0.76 1.05; O -0.13 -0.05 -2.79; O -1.70 0.83 2.20; O -2.01 2.00 -0.85; O -1.63 -2.45 -0.68; O 1.10 0.35 2.80; Zn -1.65 2.38 0.98; O 3.12 0.48 0.77; Zn 1.79 -2.86 0.40; O -1.39 -2.35 2.19", "imaginary_wavenumber_cm⁻¹": 143}, "end": {"trapped_electrons": {"of_the_highest_filled_level": "Zn with 3 O has 12% (and gains 0.42 e), Ga with 3 O has 12% (and gains 0.57 e), Zn with 3 O has 9% (and gains 0.27 e)", "closest_of_those_metals": "Zn–Zn at 2.52 Å, against 2.99 in the perfect film"}, "metals_about_the_emptied_site": "GaZn3"}, "end_over_the_start_eV": {"r²SCAN": 0.36, "HSE06": 0.38, "DD-PBE0": 0.39, "HISS": 0.38, "HSE06, relaxed": 0.37}, "barrier_eV": {"r²SCAN": 2.02, "HSE06": 2.35, "HSE06, relaxed": 2.36}, "barrier's_range_across_methods": {"eV": 0.34, "percent_of_their_mean": 15}, "zero-point_change_eV": -0.11, "notes": ["At the saddle, in DD-PBE0 and HISS, the electrons lie in the conduction band, so there is no value.", "At the saddle, in r²SCAN, HSE06 and relaxed HSE06, the highest filled level lies over the conduction edge or within 0.3 eV of it, so in a larger cell the band may take its electrons.", "At the saddle, in DD-PBE0 and HISS, two electrons are unpaired, though the structure was found without spin.", "At the saddle, the program warns of gap_may_close in DD-PBE0, HISS and relaxed HSE06."]}, {"hop": "the vacancy moves", "saddles_on_the_way": 1, "film's_change": {"furthest_move": "O by 3.28 Å", "move_over_0.5_Å": "2 O", "bonds_broken": "1 Ga–O and 3 Zn–O", "bonds_made": "1 Ga–O and 3 Zn–O"}, "saddle": {"its_unstable_mode_moves_most": "O", "moving_O's_metals": "Zn at 1.93 Å (3 O), Ga at 1.97 Å (4 O), Ga at 2.19 Å (4 O), Zn at 2.40 Å (4 O), Zn at 2.49 Å (4 O)", "atoms_within_3.5_Å_of_the_moving_O_xyz": "O 0.00 0.00 0.00; Zn -1.76 0.72 0.30; Ga -0.85 -1.73 -0.43; Ga 1.51 1.58 -0.10; Zn 0.27 0.05 -2.38; Zn 2.16 -1.15 -0.50; O -1.35 -1.09 -2.08; O 0.77 -2.60 -0.44; O 1.41 1.99 1.76; O -1.45 2.31 1.27; O 3.08 -0.41 1.04; O 0.67 3.15 -0.72; Ga -0.19 2.28 2.61; O -3.35 0.71 -0.71", "imaginary_wavenumber_cm⁻¹": 304}, "end": {"trapped_electrons": {"in_a_bond_whose_level_is_mixed_with_r²SCAN's_highest_valence_state,_or_lies_under_it": "Ga with 3 O (and gains 0.57 e), Zn with 2 O (and gains 0.44 e)", "closest_of_those_metals": "Ga–Zn at 2.41 Å, against 2.73 in the perfect film"}, "metals_about_the_emptied_site": "GaZn2"}, "end_over_the_start_eV": {"r²SCAN": 0.26, "HSE06": 0.3, "DD-PBE0": 0.31, "HISS": 0.34, "HSE06, relaxed": 0.3}, "barrier_eV": {"r²SCAN": 2.83, "HSE06": 3.09, "DD-PBE0": 3.23, "HISS": 3.6, "HSE06, relaxed": 3.09}, "barrier's_range_across_methods": {"eV": 0.77, "percent_of_their_mean": 24}, "repeats": [{"method": "Exact exchange with RPA correlation in our DFT code, on r²SCAN's orbitals, with a screening cutoff of 200 eV and at the same k-point and structures. The program warns of so coarse a mesh, but in one InGaZnO₄ cell a 2×2×2 one moved a level and two barriers by under 0.01 eV (about 1% of a barrier).", "barrier_eV": 3.17}], "zero-point_change_eV": -0.08, "rates": {"100 °C": {"prefactor_THz": 1800.0, "log10_of_the_rate_per_second": {"HSE06": -26.5, "DD-PBE0": -28.4, "HISS": -33.4, "HSE06, relaxed": -26.5}, "range_in_decades": 6.9}, "250 °C": {"prefactor_THz": 1400.0, "log10_of_the_rate_per_second": {"HSE06": -14.6, "DD-PBE0": -16.0, "HISS": -19.5, "HSE06, relaxed": -14.6}, "range_in_decades": 4.9}, "400 °C": {"prefactor_THz": 1200.0, "log10_of_the_rate_per_second": {"HSE06": -8.0, "DD-PBE0": -9.1, "HISS": -11.9, "HSE06, relaxed": -8.0}, "range_in_decades": 3.8}}, "notes": ["At the saddle, in r²SCAN, the highest filled level lies over the conduction edge or within 0.3 eV of it, so in a larger cell the band may take its electrons.", "Its prefactor is unusually large, as the modes are much softer at the saddle. The harmonic rate may be too high."]}]}], "note_on_the_runs": "A run of rough relaxations has up to four, with the time of all and the steps of the longest.", "run_times": ["rough r²SCAN relaxations of a search, in our DFT code, 6 runs (149 atoms): 318 to 477 s each on 4 vCPUs (AMD EPYC, Intel Xeon).", "rough r²SCAN bands, with their saddles and descents, in our DFT code, 25 runs (149 atoms): 195 to 2,103 s each on 8 vCPUs (AMD EPYC, Intel Xeon).", "rough r²SCAN bands, with their saddles and descents, in our DFT code, 16 runs (149 atoms): 123 to 1,910 s each on 4 vCPUs (AMD EPYC, Intel Xeon).", "r²SCAN saddle search and single point, in our DFT code, 6 runs (149 atoms): 138 to 766 s each on 8 vCPUs (AMD EPYC, Intel Xeon).", "single points in HSE06, DD-PBE0, HISS, with the search for lower states, in our DFT code, 10 runs (149 atoms): 37 to 246 s each on one H100.", "HSE06 saddle search and single point, in our DFT code, 5 runs (149 atoms): 23 to 31 s each on one H100.", "r²SCAN relaxation and single point, in our DFT code, 5 runs (149 atoms): 116 to 247 s each on 8 vCPUs (AMD EPYC, Intel Xeon).", "HSE06 relaxation and single point, in our DFT code, 5 runs (149 atoms): 21 to 34 s each on one H100.", "the whole cell's rough r²SCAN force constants, by finite differences, in our DFT code, 8 runs (149 atoms): 136 to 202 s each on one H100.", "single point with r²SCAN, then the RPA, in our DFT code, 4 runs (149 atoms): 68 to 77 s each on one H100.", "single points in r²SCAN, HSE06, DD-PBE0, HISS, with the search for lower states, in our DFT code, 3 runs (149 atoms): 38 to 44 s each on one H100."]}